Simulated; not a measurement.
{"formula": "HfNb3S6", "space_group": "P6_322", "property": "orbital make-up of the electronic states", "method": {"name": "r²SCAN, with Löwdin's projections of the states", "program": "our DFT code", "known_error": "In our tests on 61 crystals, our DFT code and VASP agreed within 0.05 eV on a centre and 1 point on a share nine times in ten, but another choice of orbitals often changes a share by 10 to 60% of itself, and typically moves a centre by 0.1 eV, or by 0.3 for an early metal's d and 0.7 for a metal's p."}, "notes": ["Our DFT code projects the states on free atoms' orbitals, made orthogonal by Löwdin's method, and our own script averages over energy, so counts and shares are approximate.", "A shell's centre is the mean energy of the middle 80% of its filled states, over all its element's atoms, and its marks are the means around their 10% and 90% points. Its count includes its share of the bonds, so a formally empty shell has one too.", "Energies are from the Fermi level, and states are counted down to −17 eV. A shell may have gaps between its marks, so its centre is a mean and needn't be a level. Weight in a distant band can pull a mark far out, and the centre too.", "Densities of states are of both spins, and are converged to about 5%, except beside narrow peaks and in dips. Those at the Fermi level are averaged over about 0.1 eV, so beside a steep edge they take in its tail.", "The rest of the states lies in shells that aren't named, such as most elements' outer s, or in no orbital, as between the atoms. Most metals' empty p shells aren't projected on, so their neighbours' counts and shares take in part of that weight.", "These states are calculated without spin–orbit coupling, which would split Hf 5d.", "The remaining notes are on the crystal's structure and ground state.", "r²SCAN can give a metal moments that are too large, or that the real one lacks, and can choose the wrong order."], "structure": {"cell": {"a": 5.801, "c": 12.9}, "sites": [["Hf", "2c", "1/3", "2/3", 0.25], ["Nb", "2a", 0, 0, 0], ["Nb", "4f", "1/3", "2/3", 0.5017], ["S", "12i", 0.0003, 0.3324, 0.877]], "relaxed_in": "r²SCAN", "starting_structure": "a guess, made by putting other elements into another crystal's structure, and relaxing or resizing it with learned potentials"}, "values": {"filled_shells": {"Hf 5d": {"electrons_per_atom": 2.9, "centre_eV": null, "lower_mark_eV": null, "upper_mark_eV": -0.1}, "Nb 4d": {"electrons_per_atom": 4.2, "centre_eV": -3.99, "lower_mark_eV": null, "upper_mark_eV": -1.4}, "S 3p": {"electrons_per_atom": 4.4, "centre_eV": -5.09, "lower_mark_eV": -7.0, "upper_mark_eV": -3.3}}, "states_at_the_fermi_level_per_eV_per_atom": 0.37, "mean_states_per_eV_per_atom_in_ranges_from_the_fermi_level": {"−1.5 to 0 eV": 0.16, "−0.3 to 0 eV": 0.32, "0 to 0.3 eV": 0.45, "0 to 1.5 eV": 0.68}, "shares_at_the_fermi_level_percent": {"Hf 5d": 51, "Nb 4d": 32, "S 3p": 8, "the rest": 8}, "states_at_the_fermi_level_per_eV_per_atom_of_its_element": {"Hf 5d": 1.88, "Nb 4d": 0.4, "S 3p": 0.049}}, "ground_state": {"method": "r²SCAN", "program": "our DFT code", "energy_above_hull_meV_per_atom": 23, "magnetic_order": "ferromagnetic"}, "notes_on_the_results": {"notes": ["Part of Hf 5d lies far down, among the s bands, which pull its lower mark down to −12.4 eV, and can pull its centre too, which comes out at −4.79 eV, so neither is given as a value.", "Part of Nb 4d lies far down, among the s bands, which pull its lower mark down to −9.9 eV, so that isn't given as a value.", "Within 1.5 eV of the Fermi level the density of states, per eV and atom and averaged over about 0.1 eV, is highest (0.88) at the upper end of that range. Within 1.5 eV of the Fermi level it is lowest (0.003) at −0.55 eV."]}, "run_times": {"this_property": ["Our DFT code, r²SCAN single point with density of states (20 atoms, 147 k-points, 845-point k-mesh for the density of states, spin-polarised): 5.3 min on 16 vCPUs (AMD EPYC)."]}}